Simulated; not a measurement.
{"formula": "Nb3AsP6O24", "space_group": "R3", "property": "Bader charges", "method": {"name": "r²SCAN, with Bader's analysis of the density", "program": "our DFT code", "known_error": "In our tests on over 100 crystals, our DFT code's and VASP's mean charges of an element differed by 0.01 e in the median, and by about 0.3 e at most, in perchlorates, where our DFT code's match a calculation with all the electrons."}, "notes": ["Sites are numbered by element in the order of the structure's list, and are given only where an element's atoms differ by 0.05 e or more.", "A Bader charge is not an oxidation state: in a salt it's usually smaller, and in an alloy it also counts how the atoms share the space.", "Our own script averages the atoms' charges, and gives any maximum of the density on a bond between two like atoms of a non-metal or metalloid to those atoms.", "The remaining notes are on the crystal's structure and ground state.", "The gap in r²SCAN is typically 20 to 30% too narrow, by our tests."], "values": {"mean_charges_e": {"Nb": 3.03, "As": 2.04, "P": 3.91, "O": -1.44}, "charges_of_unlike_sites_e": {"O1": -1.45, "O2": -1.43, "O3": -1.43, "O4": -1.48, "O5": -1.43, "O6": -1.4, "O7": -1.42, "O8": -1.47}, "mean_basin_volumes_Å3": {"Nb": 8.9, "As": 11.1, "P": 2.8, "O": 16.4}}, "structure": {"cell": {"a": 8.66, "c": 22.363}, "sites": [["Nb", "3a", 0, 0, 0], ["Nb", "3a", 0, 0, 0.2161], ["Nb", "3a", 0, 0, 0.4956], ["As", "3a", 0, 0, 0.7098], ["P", "9b", 0.0089, 0.7293, 0.1059], ["P", "9b", 0.0543, 0.3866, 0.2735], ["O", "9b", 0.0207, 0.1952, 0.5493], ["O", "9b", 0.02, 0.8307, 0.1639], ["O", "9b", 0.069, 0.8625, 0.053], ["O", "9b", 0.0799, 0.8396, 0.7645], ["O", "9b", 0.1456, 0.4718, 0.9299], ["O", "9b", 0.1565, 0.6788, 0.113], ["O", "9b", 0.1797, 0.4495, 0.6199], ["O", "9b", 0.1858, 0.4516, 0.3247]], "relaxed_in": "r²SCAN", "starting_structure": "a guess, made by putting other elements into another crystal's structure, and relaxing or resizing it with learned potentials"}, "ground_state": {"method": "r²SCAN", "program": "our DFT code", "energy_above_hull_meV_per_atom": 0, "magnetic_order": "none"}, "notes_on_the_results": {"notes": ["The basins leave out 7% of the cell, where the density is under 0.001 electrons per bohr³."]}, "run_times": {"this_property": ["Our DFT code, r²SCAN single point with Bader charges (34 atoms, 98 k-points): 21 s on 16 vCPUs (AMD EPYC)."]}}